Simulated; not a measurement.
{"material": "amorphous Si₄₇La₂₇Y₂₆ oxide", "family": "silicate, aluminate and oxynitride glasses", "design": {"Al": 0, "Mg": 0, "Sr": 0, "La": 27, "Y": 26, "Sc": 0, "Ta": 0, "Ti": 0, "nitrogen": 0}, "nominal_atomic_percent": {"Si": 17.18, "La": 9.87, "Y": 9.51, "O": 63.44}, "method": "One small cell of this glass, which a learned potential quenched from the melt. r²SCAN in the DFT code relaxed the atoms without spin, in a cell whose volume the potential had set, and HSE06 was run on the result. A gap lies between a cell's highest filled and lowest empty levels at Γ, so tail and defect states count. The formation energy is from the elements' crystals and O₂ and N₂ molecules, with no correction. The quench is many orders of magnitude faster than any real melt's, and the glass has no hydrogen or pores, so a deposited film may be denser or lighter. This composition may crystallise or unmix when it is really melted.", "check_against_measurements": "None of these values has been checked against measurements.", "atoms_in_the_cell": {"La": 8, "O": 52, "Si": 14, "Y": 8}, "shows_crystalline_order": false, "formation_energy_ev_per_atom": -3.416, "r2scan_gap_ev": 4.813, "hse06_gap_ev": 5.905, "relaxation": {"converged": true, "steps": 7, "energy_change_ev": -0.096, "largest_force_left_ev_per_angstrom": 0.039}, "structure_from_the_learned_potential": {"cubic_cell_side_angstrom": 10.529, "positions_angstrom": {"La": [[0.363, 6.239, 6.752], [8.668, 6.242, 1.058], [6.009, 10.289, 5.116], [6.048, 5.13, 9.229], [0.915, 4.154, 2.811], [2.256, 4.029, 9.434], [1.981, 0.645, 4.095], [9.575, 0.449, 7.441]], "O": [[9.928, 7.81, 10.192], [8.272, 2.042, 3.991], [7.148, 6.804, 2.655], [4.91, 1.643, 0.689], [2.26, 10.077, 7.261], [1.362, 6.901, 4.638], [2.436, 9.062, 9.686], [2.285, 5.911, 0.687], [0.443, 1.544, 2.744], [0.222, 9.35, 3.946], [0.025, 6.998, 2.393], [8.437, 1.676, 1.397], [9.956, 8.419, 6.474], [4.403, 7.074, 1.828], [6.366, 3.821, 7.238], [8.188, 9.491, 4.474], [7.59, 1.628, 6.698], [5.967, 0.032, 2.607], [8.824, 4.141, 2.414], [10.401, 4.145, 5.12], [1.203, 3.271, 0.769], [5.712, 7.699, 4.521], [8.249, 4.615, 9.911], [9.732, 2.687, 8.914], [6.721, 7.233, 10.238], [6.576, 4.98, 4.544], [3.105, 7.571, 6.908], [8.996, 4.806, 7.341], [3.528, 9.387, 5.032], [5.641, 6.846, 7.512], [5.439, 9.88, 10.128], [2.185, 8.408, 2.669], [3.738, 5.379, 8.289], [4.88, 9.6, 7.239], [6.311, 2.804, 2.541], [8.198, 6.933, 5.174], [8.206, 9.002, 1.359], [4.526, 4.667, 0.417], [0.205, 5.241, 9.155], [2.243, 3.103, 4.693], [4.013, 5.566, 5.62], [0.798, 0.62, 9.088], [0.526, 1.649, 5.968], [4.085, 1.733, 3.259], [3.412, 4.994, 2.914], [5.784, 1.665, 8.711], [8.501, 9.927, 9.36], [5.097, 1.928, 5.982], [1.517, 3.995, 7.114], [10.422, 10.024, 0.887], [7.549, 9.167, 6.775], [3.361, 0.996, 9.272]], "Si": [[4.899, 0.843, 9.82], [2.203, 10.417, 8.886], [5.32, 1.494, 2.24], [8.545, 8.465, 5.691], [3.733, 5.639, 1.416], [1.038, 3.185, 5.821], [7.984, 2.755, 2.537], [6.859, 6.564, 4.228], [4.183, 6.296, 7.056], [9.22, 9.217, 0.092], [0.822, 7.928, 3.485], [9.438, 4.284, 8.834], [6.143, 2.223, 7.212], [3.458, 9.162, 6.653]], "Y": [[9.204, 0.065, 2.899], [1.425, 7.921, 0.603], [8.154, 3.738, 5.601], [3.608, 7.197, 4.037], [6.049, 8.512, 1.458], [10.4, 1.683, 0.334], [6.457, 8.675, 8.559], [4.51, 3.686, 4.495]]}}, "structure_relaxed_by_dft": {"cubic_cell_side_angstrom": 10.529, "positions_angstrom": {"La": [[0.399, 6.195, 6.754], [8.696, 6.231, 1.077], [6.037, 10.307, 5.128], [6.033, 5.119, 9.272], [0.914, 4.123, 2.784], [2.258, 3.991, 9.441], [1.966, 0.647, 4.076], [9.584, 0.435, 7.447]], "O": [[9.936, 7.8, 10.211], [8.248, 2.039, 4.012], [7.129, 6.779, 2.639], [4.904, 1.656, 0.674], [2.276, 10.079, 7.251], [1.376, 6.953, 4.654], [2.458, 9.065, 9.685], [2.224, 5.871, 0.761], [0.439, 1.566, 2.727], [0.241, 9.398, 3.964], [0.003, 7.068, 2.42], [8.403, 1.664, 1.419], [9.944, 8.383, 6.462], [4.365, 7.095, 1.788], [6.404, 3.829, 7.248], [8.183, 9.442, 4.446], [7.585, 1.607, 6.707], [5.944, 0.046, 2.604], [8.824, 4.121, 2.429], [10.412, 4.157, 5.118], [1.139, 3.26, 0.739], [5.71, 7.693, 4.511], [8.266, 4.633, 9.901], [9.719, 2.689, 8.874], [6.725, 7.218, 10.254], [6.558, 4.974, 4.541], [3.158, 7.594, 6.889], [9.021, 4.826, 7.333], [3.564, 9.419, 5.034], [5.662, 6.821, 7.548], [5.451, 9.884, 10.121], [2.188, 8.435, 2.68], [3.71, 5.394, 8.299], [4.907, 9.627, 7.249], [6.297, 2.817, 2.546], [8.184, 6.901, 5.17], [8.208, 8.995, 1.356], [4.48, 4.658, 0.426], [0.233, 5.22, 9.14], [2.228, 3.095, 4.676], [4.025, 5.568, 5.633], [0.804, 0.618, 9.076], [0.485, 1.655, 5.951], [4.067, 1.758, 3.236], [3.435, 5.025, 2.943], [5.776, 1.685, 8.707], [8.529, 9.913, 9.359], [5.121, 1.952, 5.981], [1.542, 3.948, 7.114], [10.42, 10.03, 0.886], [7.54, 9.143, 6.754], [3.368, 0.991, 9.258]], "Si": [[4.907, 0.841, 9.809], [2.212, 10.411, 8.876], [5.311, 1.51, 2.231], [8.539, 8.433, 5.679], [3.708, 5.641, 1.427], [1.032, 3.177, 5.814], [7.975, 2.742, 2.558], [6.852, 6.553, 4.213], [4.202, 6.298, 7.068], [9.233, 9.206, 0.102], [0.827, 7.967, 3.501], [9.442, 4.29, 8.825], [6.159, 2.243, 7.215], [3.491, 9.184, 6.646]], "Y": [[9.196, 0.05, 2.883], [1.441, 7.925, 0.618], [8.158, 3.758, 5.6], [3.602, 7.201, 4.04], [6.057, 8.511, 1.459], [10.332, 1.681, 0.31], [6.481, 8.664, 8.568], [4.491, 3.679, 4.502]]}}, "run_times": ["a learned potential's quench at 7 K/ps in LAMMPS, 4 melts to a run, 4 runs (402 atoms): 4,657 to 4,738 s each on 4 vCPUs (AMD EPYC).", "a learned potential's quench of 6 small cells in LAMMPS (82 atoms): 244 s on 4 vCPUs (AMD EPYC).", "r²SCAN relaxation, 6 runs (82 atoms): 36 to 215 s each on 16 vCPUs (AMD EPYC, Intel Xeon).", "r²SCAN single point, 6 runs (82 atoms): 6 to 12 s each on 16 vCPUs (AMD EPYC, Intel Xeon).", "HSE06 single point, 6 runs (82 atoms): 17 to 40 s each on 16 vCPUs (AMD EPYC, Intel Xeon)."]}